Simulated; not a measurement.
{"formula": "FrBaNbS4", "space_group": "P2_1/m", "property": "orbital make-up of the electronic states", "method": {"name": "r²SCAN+rVV10, with Löwdin's projections of the states", "program": "our DFT code", "known_error": "In our tests on 61 crystals, our DFT code and VASP agreed within 0.05 eV on a centre and 1 point on a share nine times in ten, but another choice of orbitals often changes a share by 10 to 60% of itself, and typically moves a centre by 0.1 eV, or by 0.3 for an early metal's d and 0.7 for a metal's p."}, "notes": ["Our DFT code projects the states on free atoms' orbitals, made orthogonal by Löwdin's method, and our own script averages over energy, so counts and shares are approximate.", "A shell's centre is the mean energy of the middle 80% of its filled states, over all its element's atoms, and its marks are the means around their 10% and 90% points. Its count includes its share of the bonds, so a formally empty shell has one too.", "Energies are from the valence-band top, and states are counted down to −17 eV. A shell may have gaps between its marks, so its centre is a mean and needn't be a level. Weight in a distant band can pull a mark far out, and the centre too.", "The shares of the highest filled and the lowest empty state are means over any states that are degenerate with them. Those within 0.3 eV can differ, since a flatter band nearby can outweigh that state.", "The rest of the states lies in shells that aren't named, such as most elements' outer s, or in no orbital, as between the atoms. Most metals' empty p shells aren't projected on, so their neighbours' counts and shares take in part of that weight.", "The empty d shell of Ba is projected on for the shares, and not for the counts.", "The d shell of Ba is wide enough to take in part of the neighbours' states, so its weight in the filled states can be too high.", "These states are calculated without spin–orbit coupling, which would split Ba 5p.", "The remaining notes are on the crystal's structure and ground state.", "Nearly all the compounds of Fr from which the hull is built are copies of like elements' compounds, so a missing competing phase is likelier than usual.", "The gap in r²SCAN+rVV10 is typically 20 to 30% too narrow, by our tests."], "caution": "The crystal's structure or ground state is in some doubt; see the notes after the results.", "values": {"filled_shells": {"Ba 5p": {"electrons_per_atom": 6.0, "centre_eV": -12.0, "lower_mark_eV": -12.5, "upper_mark_eV": -10.9}, "Nb 4d": {"electrons_per_atom": 3.9, "centre_eV": null, "lower_mark_eV": null, "upper_mark_eV": -1.8}, "S 3p": {"electrons_per_atom": 4.8, "centre_eV": -1.57, "lower_mark_eV": -2.7, "upper_mark_eV": -0.5}}, "shares_within_0.3_eV_of_the_valence_band_top_percent": {"S 3p": 94, "Ba 5d": 2, "Nb 4d": 1, "the rest": 3}, "shares_within_0.3_eV_of_the_conduction_band_bottom_percent": {"Nb 4d": 57, "S 3p": 25, "Ba 5d": 8, "the rest": 9}, "shares_of_the_highest_filled_state_percent": {"S 3p": 96, "Ba 5d": 1, "Nb 4d": 1, "the rest": 2}, "shares_of_the_lowest_empty_state_percent": {"Nb 4d": 60, "S 3p": 22, "Ba 5d": 9, "the rest": 9}}, "structure": {"cell": {"a": 6.778, "b": 7.062, "c": 10.08, "beta": 111.02}, "sites": [["Fr", "2e", 0.1509, 0.25, 0.4122], ["Ba", "2e", 0.2833, 0.25, 0.973], ["Nb", "2e", 0.6707, 0.25, 0.7976], ["S", "2e", 0.8559, 0.25, 0.0374], ["S", "2e", 0.8962, 0.25, 0.6777], ["S", "4f", 0.5441, 0.0068, 0.2495]], "relaxed_in": "r²SCAN+rVV10", "starting_structure": "a guess, made by putting other elements into another crystal's structure, with its cell estimated from like compounds, by learned potentials and a fit to DFT's volumes"}, "ground_state": {"method": "r²SCAN+rVV10", "program": "our DFT code", "energy_above_hull_meV_per_atom": 0, "magnetic_order": "none"}, "notes_on_the_results": {"notes": ["Part of Nb 4d lies far down, among the s bands, which pull its lower mark down to −8.2 eV, and can pull its centre too, which comes out at −2.59 eV, so neither is given as a value.", "The highest energy at which Ba 5p holds most of the states is −11.94 eV, and the next band begins 0.05 eV above that.", "The remaining notes are on the crystal's structure and ground state.", "The crystal's relaxation moved far from the starting structure."]}, "run_times": {"this_property": ["Our DFT code, r²SCAN+rVV10 single point with density of states, 2 runs (14 atoms, 48 k-points, 432-point k-mesh for the density of states): 29 to 74 s each on 16 vCPUs.", "Of these, the runs added for the analysis of the shells (methods run: r²SCAN+rVV10) used 20 vCPU-minutes.", "Of these, the runs added for the analysis of the band edges (methods run: r²SCAN+rVV10) used 7.7 vCPU-minutes.", "A calculation may also rest on runs that weren't added for it."]}}